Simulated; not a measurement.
{"material": "C2/m Ga₂O₃(100) on C2/c Li₃TaO₄(001)", "family": "junctions of semiconductors and insulators", "design": {"substrate": "Li3TaO4", "film": "Ga2O3", "fit": 1}, "method": "One abrupt interface between two stoichiometric slabs in vacuum, at 0 K, with the film strained to the substrate. Indices are on the axes of each space group's standard setting. Each crystal was relaxed beforehand in r²SCAN+rVV10 in VASP. The learned potential PET-MAD ranked its faces and endings, and with D3 chose the arrangement, and but for magnetic metals and some other magnets set the film's thinning and inner displacements and each slab's far face, which DFT holds as they are. r²SCAN+rVV10 in our DFT code (PAW, 480 eV, dipole correction) relaxed up to 6 Å on each side of the interface, and the same atoms of each slab alone, for up to three pairs of endings. The values are those of the pair with the highest work of separation less the cost of its two cuts, which is the potential's less what the bare slabs gain in DFT. Band edges are those of the unstrained bulk crystals in HSE06, plus any spin–orbit shift from r²SCAN in VASP, lined up by the atoms' potentials in each slab's middle, and followed to the interface along any field there.", "check_against_measurements": {"summary": "The valence offsets were compared with published measurements on 103 pairs, whatever face was measured, and the conduction offsets on 40, many of them derived from measured gaps. They were 0.91 and 0.93 eV off (root mean square). Half of the valence offsets were within 0.38 eV, but 19 missed by over 1 eV, and the worst by 3.9 eV. Sorted afterwards, those with a face that is said to be made neutral by a partly filled plane, or with a warning of a field, did no better than predicting no change, and those with a gap of over 6 eV were about 1.2 eV off. The work and the dipole are unchecked. About a fifth of the library was added after this comparison: most of its magnets, ordered alloys and semimetals, every crystal of over 24 atoms, and those with Pr, Nd or a noble gas.", "properties": {"valence offset": {"bar": "missed, with a mean error in a change of 0.92 eV, against a bar of 0.35 and 1.76 for predicting no change", "least_change_taken_as_resolved": "0.95 eV"}, "conduction offset": {"bar": "missed, with a mean error in a change of 0.70 eV, against a bar of 0.35 and 1.42 for predicting no change", "least_change_taken_as_resolved": "0.95 eV"}}}, "known_limit": "Our DFT code often warns that a k-mesh, which is shifted off Γ, lacks the crystal's symmetry. For 107 bulk crystals with that warning, the HSE06 gaps were within 0.1 eV of VASP's. Its effect on the slabs is untested.", "warnings": ["Only those faces of Li₃TaO₄ that have small cells were tried, so it may have one of lower energy.", "Nothing tests how far the two crystals would react in time, or whether this interface could be grown. Other faces, endings or oxygen contents can give very different values."], "substrate": {"formula": "Li3TaO4", "space_group": "C2/c", "lattice_lengths_A": [8.431, 8.459, 9.246], "face": "(001)", "cells_in_the_ending": 1, "outer_planes_before_relaxing": "Li₃TaO₄, Li₃TaO₄ at 2.1 Å", "on_the_relaxed_bare_face": "each element's outermost atom lies at a depth of 0.0 Å for O, 0.2 Å for Li and 0.5 Å for Ta", "hse06_gap_eV": 6.16, "r2scan_rvv10_gap_without_spin_orbit_coupling_eV": 5.12, "spin_orbit_coupling_included": true, "bare_ionisation_energy_eV": 7.65, "bare_electron_affinity_eV": 1.5}, "film": {"formula": "Ga2O3", "space_group": "C2/m", "lattice_lengths_A": [12.235, 3.04, 5.807], "face": "(100)", "cells_in_the_ending": 1, "outer_planes_before_relaxing": "GaO₂, Ga at 1.0 Å, O₂ at 2.1 Å", "on_the_relaxed_bare_face": "each element's outermost atom lies at a depth of 0.0 Å for O and 0.3 Å for Ga", "note": "The lattice lengths are the unstrained crystal's, and the bare levels the strained film's.", "hse06_gap_eV": 4.17, "r2scan_rvv10_gap_without_spin_orbit_coupling_eV": 2.97, "spin_orbit_coupling_included": true, "bare_ionisation_energy_eV": 8.16, "bare_electron_affinity_eV": 3.99}, "fit": "2 cells of Ga₂O₃(100) on 1 of Li₃TaO₄(001), with [001] along [1-10], in 35.7 Å² and 160 atoms; the film is strained by +2.8% and −1.8% in the plane and −0.5% along its normal", "values": {"valence_offset_eV": 0.05, "conduction_offset_eV": -1.94, "work_of_separation_J_per_m2": 1.84, "shortest_distance_across_A": 1.94, "interface_dipole_eV": 0.55, "alignment": "between types I and II, as the two valence edges are nearly level"}, "standard_errors": {}, "definitions": {"valence_offset_eV": "The film's valence edge less the substrate's.", "conduction_offset_eV": "The film's conduction edge less the substrate's.", "work_of_separation_J_per_m2": "The energy to part the interface into two relaxed slabs, with the film still strained.", "shortest_distance_across_A": "The shortest distance between an atom of the substrate and one of the film.", "interface_dipole_eV": "How far joining raises the film's levels against the substrate's, from where a common vacuum level puts them."}, "search": ["the learned potential PET-MAD, with D3's dispersion, relaxed 64 placings of 2 pairs of endings, and has a work of separation of 1.90 J/m² for this one", "Li₃TaO₄ ends, before relaxing and in one cell of its face, in Li₃TaO₄, Li₃TaO₄ at 2.1 Å", "Ga₂O₃ ends, before relaxing and in one cell of its face, in GaO₂, Ga at 1.0 Å, O₂ at 2.1 Å"], "other_endings": ["in the same DFT with Li₃TaO₄ ending in Li₃TaO₄, Li₃TaO₄ at 2.2 Å, which ranks 0.00 J/m² behind: valence offset +0.05 eV, conduction offset −1.94 eV, dipole +0.56 eV and work of separation 1.83 J/m², with a bare ionisation energy of 7.65 eV for Li₃TaO₄ and Ga–O nearest across (its joined cell's furthest atom, of Ta, moved 0.13 Å)", "another pair of endings ties with the first, in this ranking or in the potential's alone, so its values could have come first"], "bonding": "shortest distance across 1.94 Å (Ga–O, the film's atom first); contacts within 1.17 times their covalent radii and 0.7 Å of both atoms' shortest: Ga–O 5.6 per nm² at 1.94–2.15 Å, O–Li 8.4 per nm² at 1.98–2.04 Å, O–Ta 2.8 per nm² at 2.09 Å", "structure": {"cell_A": [[5.971, 0.0, 0.0], [-0.02, 5.971, 0.0], [0.0, 0.0, 56.0]], "symbols": "O Li O Ta Li O O Li Li O O Li Ta O Li O O Li O Ta Li O O Li Li O O Li Ta O Li O O Li O Ta Li O O Li Li O O Li Ta O Li O O Li O Ta Li O O Li Li O O Li Ta O Li O O Li O Ta Li O O Li Li O O Li Ta O Li O O O Ga Ga O O Ga Ga O O O O Ga Ga O O Ga Ga O O O O Ga Ga O O Ga Ga O O O O Ga Ga O O Ga Ga O O O O Ga Ga O O Ga Ga O O O O Ga Ga O O Ga Ga O O O O Ga Ga O O Ga Ga O O O O Ga Ga O O Ga Ga O O", "substrate_atoms": 80, "positions_from_the_learned_potential_A": [[0.97, 1.98, 6.77], [5.23, 0.83, 6.9], [3.63, 5.46, 6.69], [2.15, 0.55, 7.19], [5.08, 4.14, 7.0], [0.8, 5.2, 7.13], [3.64, 2.21, 7.21], [2.08, 3.59, 6.99], [0.75, 2.28, 9.02], [2.33, 0.77, 9.07], [5.16, 3.73, 9.07], [0.45, 5.23, 9.14], [3.95, 2.31, 9.1], [5.18, 0.87, 9.19], [3.83, 5.28, 9.31], [2.32, 3.64, 9.24], [3.62, 2.33, 11.1], [2.15, 0.76, 11.14], [0.79, 5.15, 11.14], [2.03, 3.72, 11.2], [5.47, 0.77, 11.19], [0.8, 2.31, 11.26], [3.64, 5.14, 11.3], [5.2, 3.74, 11.31], [3.72, 2.26, 13.16], [2.32, 3.82, 13.16], [5.16, 0.69, 13.2], [0.75, 1.99, 13.25], [3.72, 5.43, 13.26], [2.31, 0.7, 13.31], [0.73, 5.32, 13.34], [5.14, 3.84, 13.35], [3.8, 5.13, 15.22], [2.24, 3.65, 15.23], [0.67, 2.3, 15.26], [5.22, 3.53, 15.31], [2.23, 1.01, 15.32], [3.79, 2.3, 15.37], [0.64, 5.15, 15.41], [5.23, 0.73, 15.42], [3.73, 5.22, 17.27], [5.3, 3.83, 17.28], [2.18, 0.68, 17.32], [3.47, 2.25, 17.37], [0.94, 5.23, 17.38], [2.18, 3.81, 17.42], [0.83, 2.24, 17.46], [5.33, 0.67, 17.47], [0.63, 5.31, 19.34], [5.13, 3.74, 19.35], [3.78, 2.17, 19.38], [5.02, 0.75, 19.43], [2.48, 3.73, 19.43], [3.77, 5.29, 19.48], [0.66, 2.15, 19.53], [2.22, 0.76, 19.53], [0.71, 5.24, 21.41], [5.32, 0.83, 21.38], [2.16, 3.67, 21.41], [3.7, 4.98, 21.49], [0.74, 2.45, 21.49], [5.29, 3.68, 21.54], [3.71, 2.33, 21.57], [2.15, 0.84, 21.59], [0.83, 2.15, 23.44], [5.22, 0.67, 23.5], [3.62, 5.3, 23.47], [2.22, 0.56, 23.56], [5.22, 4.05, 23.51], [0.79, 5.29, 23.59], [3.61, 2.17, 23.6], [2.2, 3.74, 23.7], [0.8, 2.31, 25.6], [2.32, 0.82, 25.54], [5.21, 3.7, 25.48], [0.45, 5.27, 25.63], [3.97, 2.32, 25.52], [5.15, 0.86, 25.56], [3.79, 5.23, 25.64], [2.38, 3.59, 25.72], [2.54, 0.74, 49.31], [5.1, 0.74, 49.28], [3.81, 2.23, 49.02], [0.84, 0.74, 48.47], [0.85, 2.23, 47.39], [3.78, 2.23, 47.13], [3.83, 0.74, 46.09], [0.73, 5.21, 45.44], [5.48, 0.73, 45.31], [2.17, 0.73, 45.24], [0.92, 2.23, 43.43], [3.62, 5.22, 43.34], [2.39, 0.74, 43.26], [5.27, 2.23, 42.49], [5.32, 0.74, 41.42], [2.24, 0.74, 41.34], [2.29, 2.23, 40.27], [5.18, 0.74, 39.5], [3.93, 2.23, 39.42], [0.66, 2.23, 39.33], [5.4, 0.74, 37.52], [2.13, 0.74, 37.43], [0.88, 2.23, 37.35], [3.77, 0.74, 36.58], [3.82, 2.23, 35.51], [0.74, 2.23, 35.43], [0.79, 0.74, 34.36], [3.66, 5.22, 33.59], [2.43, 0.74, 33.51], [5.14, 0.74, 33.42], [3.9, 2.24, 31.6], [0.61, 5.21, 31.53], [5.36, 0.73, 31.46], [2.26, 2.25, 30.69], [2.29, 0.74, 29.64], [5.22, 0.71, 29.54], [5.31, 2.21, 28.53], [2.2, 0.71, 27.72], [0.96, 2.22, 27.61], [3.67, 2.19, 27.57], [2.53, 3.72, 49.31], [5.09, 3.72, 49.28], [3.8, 5.22, 49.02], [0.83, 3.72, 48.47], [0.84, 5.22, 47.39], [3.77, 5.21, 47.13], [3.82, 3.72, 46.09], [0.74, 2.23, 45.44], [5.47, 3.72, 45.31], [2.16, 3.72, 45.24], [0.91, 5.22, 43.43], [3.63, 2.23, 43.34], [2.38, 3.72, 43.26], [5.26, 5.22, 42.49], [5.31, 3.73, 41.42], [2.23, 3.72, 41.34], [2.28, 5.21, 40.27], [5.17, 3.73, 39.5], [3.92, 5.22, 39.42], [0.65, 5.22, 39.33], [5.39, 3.72, 37.52], [2.12, 3.73, 37.43], [0.87, 5.22, 37.35], [3.76, 3.73, 36.58], [3.81, 5.22, 35.51], [0.73, 5.21, 35.43], [0.78, 3.72, 34.36], [3.67, 2.23, 33.59], [2.42, 3.72, 33.51], [5.13, 3.72, 33.42], [3.89, 5.21, 31.6], [0.61, 2.24, 31.51], [5.34, 3.73, 31.45], [2.25, 5.21, 30.69], [2.28, 3.73, 29.6], [5.2, 3.73, 29.51], [5.17, 5.22, 28.44], [2.17, 3.77, 27.66], [0.85, 5.24, 27.56], [3.52, 5.25, 27.58]], "relaxed_positions_A": [[0.97, 1.98, 6.77], [5.23, 0.83, 6.9], [3.63, 5.46, 6.69], [2.15, 0.55, 7.19], [5.08, 4.14, 7.0], [0.8, 5.2, 7.13], [3.64, 2.21, 7.21], [2.08, 3.59, 6.99], [0.75, 2.28, 9.02], [2.33, 0.77, 9.07], [5.16, 3.73, 9.07], [0.45, 5.23, 9.14], [3.95, 2.31, 9.1], [5.18, 0.87, 9.19], [3.83, 5.28, 9.31], [2.32, 3.64, 9.24], [3.62, 2.33, 11.1], [2.15, 0.76, 11.14], [0.79, 5.15, 11.14], [2.03, 3.72, 11.2], [5.47, 0.77, 11.19], [0.8, 2.31, 11.26], [3.64, 5.14, 11.3], [5.2, 3.74, 11.31], [3.72, 2.26, 13.16], [2.32, 3.82, 13.16], [5.16, 0.69, 13.2], [0.75, 1.99, 13.25], [3.72, 5.43, 13.26], [2.31, 0.7, 13.31], [0.73, 5.32, 13.34], [5.14, 3.84, 13.35], [3.8, 5.13, 15.22], [2.24, 3.65, 15.23], [0.67, 2.3, 15.26], [5.22, 3.53, 15.31], [2.23, 1.01, 15.32], [3.79, 2.3, 15.37], [0.64, 5.15, 15.41], [5.23, 0.73, 15.42], [3.73, 5.22, 17.27], [5.3, 3.83, 17.28], [2.18, 0.68, 17.32], [3.47, 2.25, 17.37], [0.94, 5.23, 17.38], [2.18, 3.81, 17.42], [0.83, 2.24, 17.46], [5.33, 0.67, 17.47], [0.63, 5.31, 19.34], [5.13, 3.74, 19.35], [3.78, 2.17, 19.38], [5.02, 0.75, 19.43], [2.48, 3.73, 19.43], [3.77, 5.29, 19.48], [0.66, 2.15, 19.53], [2.22, 0.76, 19.53], [0.72, 5.25, 21.39], [5.32, 0.83, 21.39], [2.16, 3.67, 21.42], [3.7, 4.99, 21.49], [0.74, 2.45, 21.49], [5.29, 3.68, 21.54], [3.72, 2.33, 21.56], [2.15, 0.84, 21.6], [0.83, 2.15, 23.45], [5.22, 0.68, 23.49], [3.62, 5.3, 23.49], [2.21, 0.55, 23.56], [5.22, 4.05, 23.51], [0.79, 5.29, 23.6], [3.61, 2.17, 23.61], [2.19, 3.73, 23.68], [0.8, 2.32, 25.59], [2.32, 0.82, 25.56], [5.21, 3.71, 25.5], [0.46, 5.27, 25.63], [3.98, 2.32, 25.51], [5.16, 0.86, 25.58], [3.79, 5.23, 25.64], [2.39, 3.6, 25.73], [2.54, 0.74, 49.3], [5.1, 0.74, 49.27], [3.81, 2.23, 49.02], [0.84, 0.74, 48.47], [0.85, 2.23, 47.38], [3.78, 2.23, 47.13], [3.83, 0.73, 46.09], [0.72, 5.21, 45.44], [5.48, 0.73, 45.3], [2.16, 0.73, 45.23], [0.92, 2.23, 43.42], [3.61, 5.22, 43.33], [2.38, 0.73, 43.25], [5.27, 2.23, 42.48], [5.32, 0.74, 41.42], [2.24, 0.73, 41.33], [2.28, 2.23, 40.27], [5.17, 0.74, 39.49], [3.92, 2.23, 39.42], [0.66, 2.23, 39.33], [5.4, 0.74, 37.51], [2.13, 0.74, 37.42], [0.88, 2.23, 37.34], [3.77, 0.74, 36.57], [3.81, 2.23, 35.51], [0.74, 2.23, 35.42], [0.79, 0.73, 34.36], [3.66, 5.22, 33.58], [2.43, 0.74, 33.5], [5.14, 0.74, 33.41], [3.9, 2.23, 31.6], [0.61, 5.21, 31.54], [5.36, 0.73, 31.45], [2.26, 2.24, 30.68], [2.28, 0.74, 29.63], [5.22, 0.72, 29.54], [5.31, 2.21, 28.52], [2.21, 0.71, 27.7], [0.96, 2.22, 27.62], [3.66, 2.2, 27.58], [2.53, 3.72, 49.3], [5.09, 3.72, 49.27], [3.8, 5.21, 49.02], [0.83, 3.72, 48.47], [0.84, 5.22, 47.38], [3.77, 5.21, 47.13], [3.82, 3.72, 46.09], [0.73, 2.23, 45.44], [5.47, 3.72, 45.3], [2.15, 3.72, 45.23], [0.91, 5.22, 43.42], [3.62, 2.23, 43.33], [2.37, 3.72, 43.25], [5.26, 5.22, 42.48], [5.31, 3.72, 41.42], [2.23, 3.72, 41.33], [2.27, 5.21, 40.27], [5.16, 3.72, 39.49], [3.92, 5.21, 39.42], [0.65, 5.21, 39.33], [5.39, 3.72, 37.51], [2.12, 3.72, 37.42], [0.87, 5.21, 37.34], [3.76, 3.72, 36.57], [3.8, 5.22, 35.51], [0.73, 5.21, 35.42], [0.78, 3.72, 34.36], [3.67, 2.23, 33.58], [2.42, 3.72, 33.5], [5.13, 3.72, 33.41], [3.89, 5.21, 31.6], [0.61, 2.23, 31.51], [5.34, 3.72, 31.44], [2.25, 5.21, 30.68], [2.28, 3.73, 29.61], [5.21, 3.73, 29.51], [5.18, 5.22, 28.45], [2.18, 3.77, 27.65], [0.86, 5.23, 27.57], [3.53, 5.24, 27.6]], "largest_force_eV_per_A": 0.055}, "run_times": ["structure search with the learned potential PET-MAD and D3 (160 atoms): 493 s on 16 vCPUs (AMD EPYC).", "r²SCAN+rVV10 potentials and edges of a bulk crystal in our DFT code, 2 runs (10 to 32 atoms): 6 to 25 s each on 16 vCPUs (AMD EPYC).", "HSE06 band edges of a bulk crystal in our DFT code (32 atoms): 13 s on 60 vCPUs (AMD EPYC).", "HSE06 band edges of a bulk crystal in our DFT code (10 atoms): 10 s on 16 vCPUs (AMD EPYC).", "r²SCAN+rVV10 relaxation of a slab in our DFT code, 5 runs (80 to 160 atoms): 55 to 913 s each on 16 vCPUs (AMD EPYC).", "r²SCAN+rVV10 single point of a slab in our DFT code, 5 runs (80 to 160 atoms): 24 to 152 s each on 16 vCPUs (AMD EPYC, Intel Xeon)."]}